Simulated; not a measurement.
{"series": "Adsorption of the fluorocarbons on Si₀.₅Ge₀.₅(100)-(2×1), with one H on each dimer atom", "what_changes": "the carbon frame", "about": "These values are gathered from the members' own records, and the series may have further members that aren't given here. A pair of members is compared in the methods that have both. The methods disagree on it if two put it in opposite orders, each by more than any stated margin, and it's otherwise too close to tell if one is within that margin. Signs are counted likewise. A percentage is null where the mean size is within the margin. Agreement between methods doesn't show that they're right.", "quantities": [{"quantity": "adsorption energy, in eV", "methods_and_checks": ["Plane-wave PAW DFT, with one adsorbate in a periodic slab's cell. A learned potential proposed the poses, r²SCAN+rVV10 relaxed the best, and the other functionals took its lowest structure, which they relaxed again on metals and left as it was elsewhere, so another form may be lower in them. Each value is for the lowest structure found in which the adsorbate stays whole, counted from the clean slab and the free adsorbate, and is negative for binding. A member that reacted in every start, or in effect in its lowest structure, is missing. Reactions weren't searched for and no barrier was calculated, so a member with no remark on a lower product may be only metastable too. Members can also differ in their cell, as each one's coverage shows, and unlike surfaces in their slab's thickness and in how fully they're ended."], "members": [{"member": "CF4", "note": "0.8 per nm²; no bond to the surface; its class is unchecked against measurements", "r²SCAN+rVV10": -0.19, "rev-vdW-DF2": -0.15, "RPBE-D3": -0.11, "HSE06-D3": -0.15, "ωB97M-V": -0.21}, {"member": "C4F6", "note": "0.8 per nm²; no bond to the surface; the search also met a lower product of a reaction, at -1.05 eV in r²SCAN+rVV10; its class is unchecked against measurements", "r²SCAN+rVV10": -0.34, "rev-vdW-DF2": -0.28, "RPBE-D3": -0.23, "HSE06-D3": -0.32, "ωB97M-V": -0.38}, {"member": "C4F8", "note": "0.8 per nm²; no bond to the surface; its class is unchecked against measurements", "r²SCAN+rVV10": -0.31, "rev-vdW-DF2": -0.24, "RPBE-D3": -0.17, "HSE06-D3": -0.26, "ωB97M-V": -0.35}], "agreement": {"margin": 0.05, "all methods": {"on_each_member's_sign": {"agree": 3, "disagree": 0}, "on_each_pair's_order": {"agree": 2, "disagree": 0, "too_close_to_tell": 1}}, "rev-vdW-DF2 against r²SCAN+rVV10": {"on_each_member's_sign": {"agree": 3, "disagree": 0}, "on_each_pair's_order": {"agree": 2, "disagree": 0, "too_close_to_tell": 1}, "mean_difference": 0.0567, "mean_absolute_difference_as_percent_of_the_mean_size": 20.2, "mean_absolute_difference_in_changes_between_members_as_percent_of_their_mean_size": 20.0}, "RPBE-D3 against r²SCAN+rVV10": {"on_each_member's_sign": {"agree": 3, "disagree": 0}, "on_each_pair's_order": {"agree": 2, "disagree": 0, "too_close_to_tell": 1}, "mean_difference": 0.11, "mean_absolute_difference_as_percent_of_the_mean_size": 39.3, "mean_absolute_difference_in_changes_between_members_as_percent_of_their_mean_size": 40.0}, "HSE06-D3 against r²SCAN+rVV10": {"on_each_member's_sign": {"agree": 3, "disagree": 0}, "on_each_pair's_order": {"agree": 2, "disagree": 0, "too_close_to_tell": 1}, "mean_difference": 0.0367, "mean_absolute_difference_as_percent_of_the_mean_size": 13.1, "mean_absolute_difference_in_changes_between_members_as_percent_of_their_mean_size": 20.0}, "ωB97M-V against r²SCAN+rVV10": {"on_each_member's_sign": {"agree": 3, "disagree": 0}, "on_each_pair's_order": {"agree": 2, "disagree": 0, "too_close_to_tell": 1}, "mean_difference": -0.0333, "mean_absolute_difference_as_percent_of_the_mean_size": 11.9, "mean_absolute_difference_in_changes_between_members_as_percent_of_their_mean_size": 13.3}}}]}